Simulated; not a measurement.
{"series": "Single impacts of F at 5 eV on Si(100), along the normal, aimed at a point 0.1 Å from the highest atom of the first element in the host's formula", "what_changes": "the surface's ending or coverage, and with it the atoms at the aim", "about": "These values are gathered from the members' own records, and the series may have further members that aren't given here. A pair of members is compared in the methods that have both. The methods disagree on it if two put it in opposite orders, each by more than any stated margin, and it's otherwise too close to tell if one is within that margin. Signs are counted likewise. A percentage is null where the mean size is within the margin. Agreement between methods doesn't show that they're right.", "quantities": [{"quantity": "the share of its energy that the projectile takes away, in %", "methods_and_checks": ["Each value is from one trajectory of a neutral atom into a slab at rest, by Born–Oppenheimer dynamics in VASP in the functional that is named. It hasn't been checked against measurements. The periodic cells are small, which can change what leaves and the damage. Such cells were tested against much larger ones with Ar, on a learned potential. Where either cell lost an atom off its top, both lost as many in about 70%. The counts of broken bonds differed by 28% of their mean. Bonds are judged by distance."], "members": [{"member": "Si(100)-(2×1), with one Br on each dimer atom", "note": "In r²SCAN: The F is reflected, and keeps 2.42 eV (48.4% of its energy). Nothing else leaves within 541 fs. No bond is left broken or new.", "r²SCAN": 48.4}, {"member": "Si(100)-(2×1), with one Cl on each dimer atom", "note": "In r²SCAN: The F is reflected, but lacks 0.37 eV along the normal to get away, and so would fall back and probably bond, which wasn't followed. Nothing else leaves within 672 fs. No bond is left broken or new. Its own record lists a doubt.", "r²SCAN": 0.0}, {"member": "Si(100)-(2×1), with one F on each dimer atom", "note": "In r²SCAN: The F stays, and once relaxed lies 1.3 Å above the host's top, bonded to 1 Si (1.60 Å). Nothing leaves within 486 fs. Once relaxed, atoms of the slab that have moved by over 1 Å: 2 F (the deepest began 1.5 Å above the host's top). The furthest move is 2.05 Å. Bonds between its remaining atoms that are broken: 1 Si–Si. New ones: none. Its own record lists a doubt.", "r²SCAN": 0.0}, {"member": "bare Si(100), with buckled dimers (p(2×2))", "note": "In r²SCAN: The F stays, and once relaxed lies 0.6 Å above the host's top, bonded to 1 Si (1.62 Å). Nothing leaves within 324 fs. Once relaxed, atoms of the slab that have moved by over 1 Å: 1 Si (it began 1.4 Å beneath the host's top). The furthest move is 1.01 Å. Bonds between its remaining atoms that are broken: 1 Si–Si. New ones: 1 Si–Si (2.46 Å). Its own record lists a doubt.", "r²SCAN": 0.0}, {"member": "bare Si(100), with buckled dimers (p(2×2)), after adding 13.5 F per nm²", "note": "In r²SCAN: The F stays, and once relaxed lies 1.0 Å above the host's top, bonded to 1 Si (1.62 Å). Nothing leaves within 260 fs. Once relaxed, the slab's remaining atoms are within 0.9 Å of their places, and no bond between them is broken or new. Its own record lists a doubt.", "r²SCAN": 0.0}]}, {"quantity": "the projectile's greatest depth beneath the top layer of Si atoms, in Å", "methods_and_checks": ["Each value is from one trajectory of a neutral atom into a slab at rest, by Born–Oppenheimer dynamics in VASP in the functional that is named. It hasn't been checked against measurements. That layer's height is the one above which the slab at rest has about one such atom per 30 Å²."], "members": [{"member": "Si(100)-(2×1), with one Br on each dimer atom", "note": "Its highest Si, which is bonded to 3 Si and 1 Br, lies 0.0 Å above that layer, and its highest atom of any kind 2.1 Å.", "r²SCAN": -3.18}, {"member": "Si(100)-(2×1), with one Cl on each dimer atom", "note": "Its highest Si, which is bonded to 3 Si and 1 Cl, lies 0.0 Å above that layer, and its highest atom of any kind 1.9 Å. Its own record lists a doubt.", "r²SCAN": -2.55}, {"member": "Si(100)-(2×1), with one F on each dimer atom", "note": "Its highest Si, which is bonded to 3 Si and 1 F, lies 0.0 Å above that layer, and its highest atom of any kind 1.5 Å. Its own record lists a doubt.", "r²SCAN": -0.03}, {"member": "bare Si(100), with buckled dimers (p(2×2))", "note": "Its highest Si, which is bonded to 3 Si, lies 0.0 Å above that layer, and its highest atom of any kind 0.0 Å. Its own record lists a doubt.", "r²SCAN": 0.32}, {"member": "bare Si(100), with buckled dimers (p(2×2)), after adding 13.5 F per nm²", "note": "Its highest Si, which is bonded to 2 Si and 2 F, lies 0.2 Å above that layer, and its highest atom of any kind 1.2 Å. Its own record lists a doubt.", "r²SCAN": -0.74}]}, {"quantity": "the greatest kinetic energy of any of the slab's atoms, in eV", "methods_and_checks": ["Each value is from one trajectory of a neutral atom into a slab at rest, by Born–Oppenheimer dynamics in VASP in the functional that is named. It hasn't been checked against measurements."], "members": [{"member": "Si(100)-(2×1), with one Br on each dimer atom", "r²SCAN": 1.97}, {"member": "Si(100)-(2×1), with one Cl on each dimer atom", "note": "Its own record lists a doubt.", "r²SCAN": 2.66}, {"member": "Si(100)-(2×1), with one F on each dimer atom", "note": "Its own record lists a doubt.", "r²SCAN": 3.32}, {"member": "bare Si(100), with buckled dimers (p(2×2))", "note": "Its own record lists a doubt.", "r²SCAN": 9.26}, {"member": "bare Si(100), with buckled dimers (p(2×2)), after adding 13.5 F per nm²", "note": "Its own record lists a doubt.", "r²SCAN": 2.06}]}, {"quantity": "the potential energy at the step with the greatest force on the projectile, in eV", "methods_and_checks": ["Single points in VASP on structures from one r²SCAN trajectory for each member, counted from the slab at rest and the projectile far away. All the methods share those structures, and what an impact leaves is partly chance, so their agreement doesn't make a jump between members a trend. No such energy has been checked against a measurement."], "members": [{"member": "Si(100)-(2×1), with one Br on each dimer atom", "r²SCAN": 2.8, "r²SCAN+rVV10": 2.73, "PBEsol": 2.02, "RPBE": 2.93}, {"member": "Si(100)-(2×1), with one Cl on each dimer atom", "note": "Its own record lists a doubt.", "r²SCAN": 2.3, "r²SCAN+rVV10": 2.23, "PBEsol": 1.5, "RPBE": 2.36}, {"member": "Si(100)-(2×1), with one F on each dimer atom", "note": "Its own record lists a doubt.", "r²SCAN": 0.2, "r²SCAN+rVV10": 0.06, "PBEsol": -0.38, "RPBE": 0.74}, {"member": "bare Si(100), with buckled dimers (p(2×2))", "note": "Its own record lists a doubt.", "r²SCAN": 1.47, "r²SCAN+rVV10": 1.43, "PBEsol": 1.29, "RPBE": 2.24}, {"member": "bare Si(100), with buckled dimers (p(2×2)), after adding 13.5 F per nm²", "note": "Its own record lists a doubt.", "r²SCAN": 0.5, "r²SCAN+rVV10": 0.42, "PBEsol": 0.12, "RPBE": 1.08}], "agreement": {"margin": 0.2, "all methods": {"on_each_member's_sign": {"agree": 3, "disagree": 1, "too_close_to_tell": 1}, "on_each_pair's_order": {"agree": 9, "disagree": 0, "too_close_to_tell": 1}}, "r²SCAN+rVV10 against r²SCAN": {"on_each_member's_sign": {"agree": 4, "disagree": 0, "too_close_to_tell": 1}, "on_each_pair's_order": {"agree": 10, "disagree": 0}, "mean_difference": -0.08, "mean_absolute_difference_as_percent_of_the_mean_size": 5.5, "mean_absolute_difference_in_changes_between_members_as_percent_of_their_mean_size": 3.0}, "PBEsol against r²SCAN": {"on_each_member's_sign": {"agree": 3, "disagree": 0, "too_close_to_tell": 2}, "on_each_pair's_order": {"agree": 10, "disagree": 0}, "mean_difference": -0.544, "mean_absolute_difference_as_percent_of_the_mean_size": 37.4, "mean_absolute_difference_in_changes_between_members_as_percent_of_their_mean_size": 23.4}, "RPBE against r²SCAN": {"on_each_member's_sign": {"agree": 4, "disagree": 0, "too_close_to_tell": 1}, "on_each_pair's_order": {"agree": 9, "disagree": 0, "too_close_to_tell": 1}, "mean_difference": 0.416, "mean_absolute_difference_as_percent_of_the_mean_size": 28.6, "mean_absolute_difference_in_changes_between_members_as_percent_of_their_mean_size": 26.7}}}, {"quantity": "the lasting energy of the relaxed slab and of all that left it, in eV", "methods_and_checks": ["Single points in VASP on structures from one r²SCAN trajectory for each member, counted from the slab at rest and the projectile far away. All the methods share those structures, and what an impact leaves is partly chance, so their agreement doesn't make a jump between members a trend. No such energy has been checked against a measurement. The periodic cells are small, which can change what leaves and the damage. Such cells were tested against much larger ones with Ar, on a learned potential. Where either cell lost an atom off its top, both lost as many in about 70%. The counts of broken bonds differed by 28% of their mean. Bonds are judged by distance."], "members": [{"member": "Si(100)-(2×1), with one Br on each dimer atom", "note": "No bond is left broken or new."}, {"member": "Si(100)-(2×1), with one Cl on each dimer atom", "note": "It's left out, since something that couldn't get away along the normal was taken out. Its own record lists a doubt."}, {"member": "Si(100)-(2×1), with one F on each dimer atom", "note": "One k-point couples the damage to its periodic images, so each method's value includes +0.02 eV, by which a shifted 2×2 mesh changes r²SCAN's on the same structures. Its own record lists a doubt.", "r²SCAN": -3.86, "r²SCAN+rVV10": -3.96, "PBEsol": -4.03, "RPBE": -3.4}, {"member": "bare Si(100), with buckled dimers (p(2×2))", "note": "One k-point couples the damage to its periodic images, so each method's value includes +0.28 eV, by which a shifted 2×2 mesh changes r²SCAN's on the same structures. Its own record lists a doubt.", "r²SCAN": -4.51, "r²SCAN+rVV10": -4.59, "PBEsol": -4.95, "RPBE": -4.08}, {"member": "bare Si(100), with buckled dimers (p(2×2)), after adding 13.5 F per nm²", "note": "One k-point couples the damage to its periodic images, so each method's value includes +0.00 eV, by which a shifted 2×2 mesh changes r²SCAN's on the same structures. Its own record lists a doubt.", "r²SCAN": -3.61, "r²SCAN+rVV10": -3.68, "PBEsol": -3.96, "RPBE": -3.19}], "agreement": {"margin": 0.3, "all methods": {"on_each_member's_sign": {"agree": 3, "disagree": 0}, "on_each_pair's_order": {"agree": 2, "disagree": 0, "too_close_to_tell": 1}}, "r²SCAN+rVV10 against r²SCAN": {"on_each_member's_sign": {"agree": 3, "disagree": 0}, "on_each_pair's_order": {"agree": 2, "disagree": 0, "too_close_to_tell": 1}, "mean_difference": -0.0833, "mean_absolute_difference_as_percent_of_the_mean_size": 2.1, "mean_absolute_difference_in_changes_between_members_as_percent_of_their_mean_size": 3.3}, "PBEsol against r²SCAN": {"on_each_member's_sign": {"agree": 3, "disagree": 0}, "on_each_pair's_order": {"agree": 2, "disagree": 0, "too_close_to_tell": 1}, "mean_difference": -0.32, "mean_absolute_difference_as_percent_of_the_mean_size": 8.0, "mean_absolute_difference_in_changes_between_members_as_percent_of_their_mean_size": 30.0}, "RPBE against r²SCAN": {"on_each_member's_sign": {"agree": 3, "disagree": 0}, "on_each_pair's_order": {"agree": 2, "disagree": 0, "too_close_to_tell": 1}, "mean_difference": 0.437, "mean_absolute_difference_as_percent_of_the_mean_size": 10.9, "mean_absolute_difference_in_changes_between_members_as_percent_of_their_mean_size": 4.4}}}]}